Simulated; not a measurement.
{"series": "Thermal ALD on C49-TiSi₂(021) from Ti(N(CH3)2)2Cl2", "what_changes": "the co-reactant", "about": "These values are gathered from the members' own records, and the series may have further members that aren't given here. A pair of members is compared in the methods that have both. The methods disagree on it if two put it in opposite orders, each by more than any stated margin, and it's otherwise too close to tell if one is within that margin. Signs are counted likewise. A percentage is null where the mean size is within the margin. Agreement between methods doesn't show that they're right.", "quantities": [{"quantity": "the width of the film's window of self-limited growth up to 400 °C, in K (25 for each temperature in it)", "methods_and_checks": ["Our own mean-field simulations of thermal ALD on one face of the film, every 25 °C from 50 to 650 °C, with rate constants from plane-wave DFT: rev-vdW-DF2's structures and vibrations, and each functional's single points. Doses are 10 Pa of the precursor for 2 s and 100 Pa of each co-reactant for 10 s. optB88-vdW is close kin to rev-vdW-DF2, and RPBE has no dispersion, which can give a molecule a false barrier to landing. The model has only the film's own surface and buries free carbon only where a quantity says so, so it can miss the decomposition that ends a real window. It assumes that by-products never return, so that an uphill cycle can run, that a dose of Si or B limits itself, and that just one layer of a compound film can react in a cycle, and mixes freely. It also assumes that H and a co-reactant's own species don't crowd the precursor's, though in DFT's layers they do. Many windows rest on that, so a note gives rev-vdW-DF2's value with shared crowding where it differs. Each cycle has its own list of steps, whose choice can change a carbon-bearing precursor's growth hundreds of times, and decide whether there is any. A full layer can jam, since a step's products need their whole size in it, which can give a false lack of growth. Growth can be very sensitive to those sizes: making one residue 7% smaller cut one cycle's a hundredfold, and giving fragments that differ only in H their own sizes, in place of one, moved some onsets by over 200 K, in several functionals alike. Growth counts as the film's where it's near its composition, the precursor doesn't go on depositing with its residues, and no one foreign solid stays favoured, with over one atom a nm² of its foreign elements on the face, through all the doses (in unlimited growth, the precursor's) of the last cycle, or of most of the last ones where they swing. One usually is after some dose, so a real film may be impure. Growth doesn't count as self-limited where a longer dose of the precursor, or of a co-reactant with Al or Zn, was found to raise the deposit steeply, to several layers. All four functionals put every checked deposition from a halide, a carbonyl or RuO4 too far uphill, by about half of its enthalpy's mean size, so a lack of growth, or etching, may be false even where they agree. This model missed our pass mark against published processes (70% of each outcome right, and temperatures within 50 K, better than guessing their median and 75% in order). So did an earlier version, whose cases guided its changes. It ran at its own doses, on flat faces, and is fitted to no case, but wasn't built blind to any. Growth counted, self-limited or not, at any temperature that the paper tried, unless one foreign solid stayed favoured. The figures are rev-vdW-DF2's. Its new cases are too few for a pass. Of 6 processes that grew the metal, it grew it in 3, but all of those are just old cases with one more dose. In 6 that grew an oxide or a nitride, it grew no metal, but nothing else either. For 7 precursors, its temperatures of decomposition were a mean 219 K from the published ones (42% of the absolute temperature; +162 K with its sign), or 120 K (23%; +40 K) if their carbon can become graphite, against 85 K for guessing their median. Many of the published ones are only upper bounds, and one is disputed. On the old cases, which are no test of the changes, it grew the metal in 19 of the 24 that did (RPBE in 4, and rev-vdW-DF2 in 2 if every adsorbate crowds every other), and wrongly in 3 of the 11 that didn't. It was off by 78 K (16%; +58 K) in 18 lowest reported temperatures of growth, against 47 K for guessing, and by 267 K (50%; +255 K) in 8 of decomposition, or 126 K (24%; +37 K) with graphite, against 86 K. Temperatures outside 50 to 650 °C count as those ends, and without graphite 9 of the 15 precursors didn't decompose below 650 °C. Most of the processes that grew the metal burn the ligands of Ru, Rh or Ir, and none confirms the model's growth from a chloride, or of a silicide or an aluminide. The model also missed our pass mark on published processes for Co, Cu, Ni, Pt, W and four nitrides, with no silicide or aluminide among them. They were listed beforehand, but the model was then changed after runs on closely related cycles, and a few weren't calculated. In rev-vdW-DF2 it grew the metal in 13 of 15 that did (7 if every adsorbate crowds every other, and 4 in RPBE), though two of those were only a Cu precursor's own decomposition. The count stayed at 13 until more of nitrogen's steps were added, which made it 14, but that came after these results had been seen, so the gain is no test. It grew the metal in just 2 of 12 more that had been set aside as poorer tests. It grew a conducting nitride in 2 of 10 that did, and only from 450 °C. Of 28 that gave an oxide, another nitride or nothing, it wrongly grew the conductor in 11 (4 with that crowding), and nothing in 14. With O₂ or O₃ as the only co-reactant, all 12 processes of Co, Cu, Ni and W really gave oxides, but it gave the metal in 7. It was off by a mean 122 K (23% of the absolute temperature; +89 K with its sign) in 11 lowest reported temperatures of growth, most of all on the nitrides, against 79 K for guessing their median. In 11 temperatures of decomposition, many only bounds and none on Cu or Ni, it was off by 264 K (51%; +264 K), or 135 K (26%; +84 K) with graphite, against 66 K. Those figures count as 650 °C the 2 that didn't grow below that, and the 7 that didn't decompose (1 with graphite)."], "members": [{"member": "Si2Cl6 and then H2", "note": "Any metal from the precursor by itself grows at this compound face's rates, though it would soon cover the face, so such growth may be false. The precursor's carbon has no sink in the model's main runs, so any that stays shuts the face, and limits the growth by assumption. A lack of deposition by the precursor alone, or a window's upper end, is therefore no sign that it's stable. In the other limit, if its carbon can also become graphite with no barrier, which may be too easy, the precursor alone first goes on depositing at 175 °C in rev-vdW-DF2. Only bare C atoms and chains become graphite, so any other fragments can jam the face, and delay that by over 100 K.", "rev-vdW-DF2": 0.0, "r²SCAN+rVV10": 0.0, "optB88-vdW": 0.0, "RPBE": 0.0}, {"member": "Si2H6", "note": "Any metal from the precursor by itself grows at this compound face's rates, though it would soon cover the face, so such growth may be false. The precursor's carbon has no sink in the model's main runs, so any that stays shuts the face, and limits the growth by assumption. A lack of deposition by the precursor alone, or a window's upper end, is therefore no sign that it's stable. In the other limit, if its carbon can also become graphite with no barrier, which may be too easy, the precursor alone first goes on depositing at 175 °C in rev-vdW-DF2. Only bare C atoms and chains become graphite, so any other fragments can jam the face, and delay that by over 100 K. ", "rev-vdW-DF2": 0.0, "r²SCAN+rVV10": 0.0, "optB88-vdW": 0.0, "RPBE": 0.0}, {"member": "Si3H8", "note": "Any metal from the precursor by itself grows at this compound face's rates, though it would soon cover the face, so such growth may be false. The precursor's carbon has no sink in the model's main runs, so any that stays shuts the face, and limits the growth by assumption. A lack of deposition by the precursor alone, or a window's upper end, is therefore no sign that it's stable. In the other limit, if its carbon can also become graphite with no barrier, which may be too easy, the precursor alone first goes on depositing at 175 °C in rev-vdW-DF2. Only bare C atoms and chains become graphite, so any other fragments can jam the face, and delay that by over 100 K. ", "rev-vdW-DF2": 0.0, "r²SCAN+rVV10": 0.0, "optB88-vdW": 0.0, "RPBE": 0.0}, {"member": "SiCl4 and then H2", "note": "Any metal from the precursor by itself grows at this compound face's rates, though it would soon cover the face, so such growth may be false. The precursor's carbon has no sink in the model's main runs, so any that stays shuts the face, and limits the growth by assumption. A lack of deposition by the precursor alone, or a window's upper end, is therefore no sign that it's stable. In the other limit, if its carbon can also become graphite with no barrier, which may be too easy, the precursor alone first goes on depositing at 175 °C in rev-vdW-DF2. Only bare C atoms and chains become graphite, so any other fragments can jam the face, and delay that by over 100 K.", "rev-vdW-DF2": 0.0, "r²SCAN+rVV10": 0.0, "optB88-vdW": 0.0, "RPBE": 0.0}, {"member": "SiH2Cl2", "note": "Any metal from the precursor by itself grows at this compound face's rates, though it would soon cover the face, so such growth may be false. The precursor's carbon has no sink in the model's main runs, so any that stays shuts the face, and limits the growth by assumption. A lack of deposition by the precursor alone, or a window's upper end, is therefore no sign that it's stable. In the other limit, if its carbon can also become graphite with no barrier, which may be too easy, the precursor alone first goes on depositing at 175 °C in rev-vdW-DF2. Only bare C atoms and chains become graphite, so any other fragments can jam the face, and delay that by over 100 K. ", "rev-vdW-DF2": 0.0, "r²SCAN+rVV10": 0.0, "optB88-vdW": 0.0, "RPBE": 0.0}, {"member": "SiH2I2", "note": "Any metal from the precursor by itself grows at this compound face's rates, though it would soon cover the face, so such growth may be false. The precursor's carbon has no sink in the model's main runs, so any that stays shuts the face, and limits the growth by assumption. A lack of deposition by the precursor alone, or a window's upper end, is therefore no sign that it's stable. In the other limit, if its carbon can also become graphite with no barrier, which may be too easy, the precursor alone first goes on depositing at 175 °C in rev-vdW-DF2. Only bare C atoms and chains become graphite, so any other fragments can jam the face, and delay that by over 100 K. ", "rev-vdW-DF2": 0.0, "r²SCAN+rVV10": 0.0, "optB88-vdW": 0.0, "RPBE": 0.0}, {"member": "SiH3CH3", "note": "Any metal from the precursor by itself grows at this compound face's rates, though it would soon cover the face, so such growth may be false. The precursor's carbon has no sink in the model's main runs, so any that stays shuts the face, and limits the growth by assumption. A lack of deposition by the precursor alone, or a window's upper end, is therefore no sign that it's stable. In the other limit, if its carbon can also become graphite with no barrier, which may be too easy, the precursor alone first goes on depositing at 175 °C in rev-vdW-DF2. Only bare C atoms and chains become graphite, so any other fragments can jam the face, and delay that by over 100 K.", "rev-vdW-DF2": 0.0, "r²SCAN+rVV10": 0.0, "optB88-vdW": 0.0, "RPBE": 0.0}, {"member": "SiH3Cl", "note": "Any metal from the precursor by itself grows at this compound face's rates, though it would soon cover the face, so such growth may be false. The precursor's carbon has no sink in the model's main runs, so any that stays shuts the face, and limits the growth by assumption. A lack of deposition by the precursor alone, or a window's upper end, is therefore no sign that it's stable. In the other limit, if its carbon can also become graphite with no barrier, which may be too easy, the precursor alone first goes on depositing at 175 °C in rev-vdW-DF2. Only bare C atoms and chains become graphite, so any other fragments can jam the face, and delay that by over 100 K. ", "rev-vdW-DF2": 0.0, "r²SCAN+rVV10": 0.0, "optB88-vdW": 0.0, "RPBE": 0.0}, {"member": "SiH3N(CH3)2", "note": "Any metal from the precursor by itself grows at this compound face's rates, though it would soon cover the face, so such growth may be false. The precursor's carbon has no sink in the model's main runs, so any that stays shuts the face, and limits the growth by assumption. A lack of deposition by the precursor alone, or a window's upper end, is therefore no sign that it's stable. In the other limit, if its carbon can also become graphite with no barrier, which may be too easy, the precursor alone first goes on depositing at 175 °C in rev-vdW-DF2. Only bare C atoms and chains become graphite, so any other fragments can jam the face, and delay that by over 100 K.", "rev-vdW-DF2": 0.0, "r²SCAN+rVV10": 0.0, "optB88-vdW": 0.0, "RPBE": 0.0}, {"member": "SiH4", "note": "Any metal from the precursor by itself grows at this compound face's rates, though it would soon cover the face, so such growth may be false. The precursor's carbon has no sink in the model's main runs, so any that stays shuts the face, and limits the growth by assumption. A lack of deposition by the precursor alone, or a window's upper end, is therefore no sign that it's stable. In the other limit, if its carbon can also become graphite with no barrier, which may be too easy, the precursor alone first goes on depositing at 175 °C in rev-vdW-DF2. Only bare C atoms and chains become graphite, so any other fragments can jam the face, and delay that by over 100 K. ", "rev-vdW-DF2": 0.0, "r²SCAN+rVV10": 0.0, "optB88-vdW": 0.0, "RPBE": 0.0}, {"member": "SiH4 and then H2", "note": "Any metal from the precursor by itself grows at this compound face's rates, though it would soon cover the face, so such growth may be false. The precursor's carbon has no sink in the model's main runs, so any that stays shuts the face, and limits the growth by assumption. A lack of deposition by the precursor alone, or a window's upper end, is therefore no sign that it's stable. In the other limit, if its carbon can also become graphite with no barrier, which may be too easy, the precursor alone first goes on depositing at 175 °C in rev-vdW-DF2. Only bare C atoms and chains become graphite, so any other fragments can jam the face, and delay that by over 100 K. ", "rev-vdW-DF2": 0.0, "r²SCAN+rVV10": 0.0, "optB88-vdW": 0.0, "RPBE": 0.0}, {"member": "SiHCl3 and then H2", "note": "With shared crowding, 25 K. Any metal from the precursor by itself grows at this compound face's rates, though it would soon cover the face, so such growth may be false. The precursor's carbon has no sink in the model's main runs, so any that stays shuts the face, and limits the growth by assumption. A lack of deposition by the precursor alone, or a window's upper end, is therefore no sign that it's stable. In the other limit, if its carbon can also become graphite with no barrier, which may be too easy, the precursor alone first goes on depositing at 175 °C in rev-vdW-DF2. Only bare C atoms and chains become graphite, so any other fragments can jam the face, and delay that by over 100 K. Up to 400 °C the film is etched as TiCl4 in only some functionals (400 °C in rev-vdW-DF2), so that may be their error.", "rev-vdW-DF2": 0.0, "r²SCAN+rVV10": 0.0, "optB88-vdW": 0.0, "RPBE": 0.0}], "agreement": {"all methods but RPBE": {"on_each_member's_sign": {"agree": 0, "disagree": 0, "too_close_to_tell": 12}, "on_each_pair's_order": {"agree": 0, "disagree": 0, "too_close_to_tell": 66}}, "all methods": {"on_each_member's_sign": {"agree": 0, "disagree": 0, "too_close_to_tell": 12}, "on_each_pair's_order": {"agree": 0, "disagree": 0, "too_close_to_tell": 66}}, "r²SCAN+rVV10 against rev-vdW-DF2": {"on_each_member's_sign": {"agree": 0, "disagree": 0, "too_close_to_tell": 12}, "on_each_pair's_order": {"agree": 0, "disagree": 0, "too_close_to_tell": 66}, "mean_difference": 0.0, "mean_absolute_difference_as_percent_of_the_mean_size": null, "mean_absolute_difference_in_changes_between_members_as_percent_of_their_mean_size": null}, "optB88-vdW against rev-vdW-DF2": {"on_each_member's_sign": {"agree": 0, "disagree": 0, "too_close_to_tell": 12}, "on_each_pair's_order": {"agree": 0, "disagree": 0, "too_close_to_tell": 66}, "mean_difference": 0.0, "mean_absolute_difference_as_percent_of_the_mean_size": null, "mean_absolute_difference_in_changes_between_members_as_percent_of_their_mean_size": null}, "RPBE against rev-vdW-DF2": {"on_each_member's_sign": {"agree": 0, "disagree": 0, "too_close_to_tell": 12}, "on_each_pair's_order": {"agree": 0, "disagree": 0, "too_close_to_tell": 66}, "mean_difference": 0.0, "mean_absolute_difference_as_percent_of_the_mean_size": null, "mean_absolute_difference_in_changes_between_members_as_percent_of_their_mean_size": null}}}]}